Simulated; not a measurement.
{"material": "amorphous Ge₂₃Sb₁₁Te₆₆", "family": "chalcogenide glasses", "design": {"Ge": 23, "As": 0, "Sb": 11, "Si": 0, "Ga": 0, "chalcogens": {"Te": 100}}, "nominal_atomic_percent": {"Ge": 23, "Sb": 11, "Te": 66.0}, "method": "One small cell of this glass, which a learned potential quenched from the melt. r²SCAN-D3 in the DFT code relaxed the atoms without spin, in a cell whose volume the potential had set, and HSE06 was run on the result. A gap lies between a cell's highest filled and lowest empty levels at Γ. The gap without tail states leaves about four orbitals per hundred atoms out of each band. The formation energy is from the elements' crystals, with no correction. The quench is many orders of magnitude faster than any real melt's, and the glass has no hydrogen or pores, so a deposited film may be denser or lighter. This composition may crystallise or unmix when it is really melted. In tests r²SCAN-D3 lowered the potential's resting cells by 20 to 75 meV/atom, so the potential's structures are approximate.", "check_against_measurements": "None of these values has been checked against measurements.", "atoms_in_the_cell": {"Ge": 18, "Sb": 10, "Te": 53}, "shows_crystalline_order": false, "formation_energy_ev_per_atom": 0.024, "r2scan_gap_ev": 0.237, "r2scan_gap_without_tail_states_ev": 0.889, "hse06_gap_ev": 0.389, "hse06_gap_without_tail_states_ev": 1.178, "relaxation": {"converged": true, "steps": 21, "energy_change_ev": -2.447, "largest_force_left_ev_per_angstrom": 0.036}, "structure_from_the_learned_potential": {"cubic_cell_side_angstrom": 14.042, "positions_angstrom": {"Ge": [[9.325, 7.511, 13.875], [5.748, 1.653, 5.224], [11.804, 3.32, 11.877], [4.13, 5.16, 6.14], [13.776, 0.726, 2.11], [0.045, 6.385, 9.263], [0.867, 5.057, 4.269], [9.047, 0.717, 3.299], [12.249, 1.921, 4.892], [1.819, 2.207, 6.186], [12.01, 14.018, 8.368], [11.155, 8.911, 2.974], [10.964, 13.447, 10.583], [5.966, 13.853, 1.194], [3.496, 11.407, 0.115], [5.474, 11.468, 2.974], [13.238, 3.935, 8.508], [8.992, 3.367, 6.341]], "Sb": [[6.531, 5.908, 11.189], [13.607, 10.259, 9.186], [2.799, 7.67, 11.836], [7.562, 12.954, 8.08], [3.378, 7.966, 2.976], [7.935, 3.482, 0.12], [10.764, 11.528, 0.545], [8.57, 10.095, 11.054], [4.507, 1.668, 12.133], [5.618, 8.926, 8.418]], "Te": [[1.494, 10.522, 12.612], [1.797, 0.857, 12.75], [8.286, 10.1, 7.953], [3.56, 0.177, 6.244], [10.188, 11.295, 3.319], [14.029, 5.945, 1.958], [10.334, 0.856, 6.398], [2.323, 7.936, 9.066], [13.702, 6.696, 11.924], [5.176, 2.447, 0.965], [11.569, 10.937, 11.185], [9.53, 6.881, 3.152], [2.035, 6.887, 5.787], [6.373, 6.195, 8.089], [0.73, 10.347, 3.647], [12.57, 11.811, 7.116], [4.641, 10.005, 5.235], [2.529, 6.033, 0.98], [12.06, 8.914, 0.514], [5.279, 12.845, 12.773], [1.72, 2.168, 1.195], [6.994, 13.306, 4.667], [4.038, 0.844, 9.178], [3.114, 12.701, 2.397], [9.444, 7.385, 11.11], [6.86, 2.286, 7.625], [13.663, 12.519, 0.867], [5.621, 6.263, 3.638], [12.992, 8.543, 4.779], [8.351, 13.529, 10.801], [1.366, 12.393, 10.555], [12.148, 7.855, 8.309], [10.783, 3.774, 9.517], [0.332, 4.008, 11.967], [5.557, 8.961, 11.292], [7.518, 3.115, 11.357], [8.163, 10.161, 14.027], [10.715, 4.707, 13.843], [3.039, 3.484, 4.045], [7.935, 3.192, 3.75], [7.361, 8.373, 4.182], [0.128, 1.391, 8.777], [5.014, 12.217, 9.065], [2.854, 3.799, 8.181], [3.841, 4.905, 11.522], [8.59, 0.224, 0.606], [11.86, 0.807, 12.609], [11.613, 2.221, 2.355], [6.756, 6.161, 0.135], [0.151, 0.164, 4.65], [4.915, 9.282, 0.851], [12.736, 4.376, 5.83], [2.094, 10.845, 6.042]]}}, "structure_relaxed_by_dft": {"cubic_cell_side_angstrom": 14.042, "positions_angstrom": {"Ge": [[9.423, 7.382, 0.043], [5.918, 2.13, 5.12], [11.742, 3.253, 11.701], [4.081, 5.187, 6.22], [13.816, 0.933, 1.938], [13.737, 6.608, 9.128], [0.86, 5.036, 4.261], [9.214, 0.426, 3.164], [12.384, 1.882, 4.863], [1.758, 2.309, 6.32], [11.989, 13.929, 8.268], [11.244, 8.928, 3.325], [10.667, 13.545, 10.396], [6.175, 13.666, 0.896], [3.541, 11.273, 0.106], [5.753, 11.865, 2.75], [13.893, 3.972, 8.904], [9.278, 3.492, 6.474]], "Sb": [[6.551, 5.988, 11.391], [13.12, 10.021, 9.248], [2.067, 7.795, 11.823], [7.491, 12.531, 7.925], [3.243, 8.219, 3.217], [8.218, 3.435, 0.258], [10.673, 11.398, 0.687], [8.249, 9.942, 11.335], [5.008, 2.284, 12.074], [5.46, 8.697, 8.389]], "Te": [[1.302, 10.568, 12.706], [1.483, 1.449, 12.382], [8.119, 9.706, 8.035], [3.768, 0.542, 6.245], [10.107, 11.317, 3.483], [13.621, 5.523, 2.11], [10.413, 0.912, 6.344], [1.928, 8.166, 8.991], [13.223, 7.376, 11.65], [5.4, 2.235, 0.874], [11.213, 11.094, 11.196], [9.823, 6.684, 3.619], [1.931, 6.863, 5.856], [6.161, 5.951, 8.116], [1.036, 10.379, 3.485], [12.473, 11.699, 7.007], [4.879, 9.989, 5.193], [1.85, 6.855, 1.036], [12.32, 8.988, 0.952], [5.218, 12.594, 12.649], [1.836, 2.213, 0.95], [6.857, 13.647, 4.495], [4.085, 0.631, 8.985], [3.187, 12.65, 2.322], [9.498, 7.396, 11.306], [7.055, 2.459, 7.56], [13.619, 12.716, 0.811], [5.52, 6.027, 3.757], [13.243, 8.804, 5.038], [8.076, 13.54, 10.532], [1.513, 12.018, 10.419], [11.718, 7.795, 7.936], [11.068, 3.948, 9.295], [0.33, 3.958, 11.746], [5.387, 8.734, 11.326], [7.77, 3.083, 11.459], [8.155, 9.934, 0.195], [10.908, 4.664, 13.732], [2.963, 3.499, 4.041], [8.601, 3.205, 3.712], [7.399, 7.741, 4.681], [0.196, 1.083, 8.742], [4.848, 11.986, 8.87], [2.795, 3.858, 8.366], [3.913, 4.874, 11.944], [8.735, 0.098, 0.464], [11.861, 0.72, 12.34], [11.624, 2.408, 2.438], [6.895, 6.09, 0.282], [0.405, 0.341, 4.489], [4.599, 8.962, 0.757], [13.029, 4.195, 5.961], [2.378, 10.867, 5.935]]}}, "run_times": ["a learned potential's quench at 0.5 K/ps in LAMMPS, 4 melts to a run, 4 runs (400 atoms): 5,289 to 6,780 s each on 4 vCPUs (AMD EPYC).", "a learned potential's quench of 6 small cells in LAMMPS (77 atoms): 188 s on 4 vCPUs (AMD EPYC).", "r²SCAN-D3 relaxation, 6 runs (77 to 81 atoms): 113 to 699 s each on 16 vCPUs (AMD EPYC, Intel Xeon).", "r²SCAN-D3 single point, 6 runs (77 to 81 atoms): 9 to 41 s each on 16 vCPUs (AMD EPYC, Intel Xeon).", "HSE06 single point, 6 runs (77 to 81 atoms): 31 to 55 s each on 16 vCPUs (AMD EPYC, Intel Xeon)."]}